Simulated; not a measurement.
{"material": "Fm-3m Ca(110) on F-43m YPtSb(110)", "family": "metals on semiconductors and insulators", "design": {"substrate": "YPtSb", "film": "Ca", "fit": 1}, "method": "One abrupt interface between two stoichiometric slabs in vacuum, at 0 K, with the film strained to the substrate. Indices are on the axes of each space group's standard setting. Each crystal was relaxed beforehand in r²SCAN+rVV10 in VASP. The learned potential PET-MAD ranked its faces and endings, and with D3 chose the arrangement, and but for magnetic metals and some other magnets set the film's thinning and inner displacements and each slab's far face, which DFT holds as they are. r²SCAN+rVV10 in our DFT code (PAW, 480 eV, dipole correction) relaxed up to 6 Å on each side of the interface, and the same atoms of each slab alone, for up to three pairs of endings. The values are those of the pair with the highest work of separation less the cost of its two cuts, which is the potential's less what the bare slabs gain in DFT. Band edges are those of the unstrained bulk crystals in HSE06, plus any spin–orbit shift from r²SCAN in VASP, lined up by the atoms' potentials in each slab's middle, and followed to the interface along any field there.", "check_against_measurements": {"summary": "The barriers were compared with published measurements on 249 pairs, whatever face was measured and with a pair's two barriers related by its measured gap, and were 0.45 eV off for electrons and 0.53 for holes (root mean square), with the largest misses on wide gaps. Their differences between two substrates under one metal beat predicting none, though for electrons only narrowly without the gaps of over 5 eV, but those between two metals on one substrate didn't: they were 0.44 eV off against 0.38, though 70% of those measured at 0.2 eV or more had the right sign. The works were compared with those of 62 pairs, mostly from liquid drops on ceramics or glass and then raised by 28% (the median by which the solid metals' calculated surface energies exceed their liquids' measured surface tensions), and were 0.76 J/m² too high on average, most of all on nitrides, SiC and diamond, and their differences were worse than predicting none (1.04 against 0.54 J/m²). The dipole is unchecked. Where two metals' barriers were calculated to differ by 0.65 eV or more, the measured difference was typically a third of that, so a ranking of metals is the calculation's, and may not hold in real contacts. The 25 electron barriers that were calculated at 0.6 eV or less, with 1.5 eV or more for holes, were 0.5 eV too low on average. About a fifth of the library was added after this comparison: most of its magnets, ordered alloys and semimetals, every crystal of over 24 atoms, and those with Pr, Nd or a noble gas. Eleven electron barriers with those metals, seven of them Cr's, were then 0.77 eV off, or 0.43 without Cr on BN, which was 2.2 eV too low. Three more were stopped unfinished.", "properties": {"electron barrier": {"bar": "missed, with an error in a change of substrate of 0.63 eV, against a bar of 0.40 and 1.31 for predicting no change", "least_change_taken_as_resolved": "0.65 eV"}, "hole barrier": {"bar": "missed, with an error in a change of substrate of 0.80 eV, against a bar of 0.40 and 1.71 for predicting no change", "least_change_taken_as_resolved": "0.8 eV"}}, "failed": {"a barrier's change between two metals on one substrate": "an error of 0.44 eV, against a bar of 0.40 and 0.38 for predicting no change", "work of separation": "an error in a change of 1.04 J/m², against a bar of 0.45 and 0.54 for predicting no change"}}, "known_limit": "Against measurements of liquid metals on crystals with a gap, this method's works of separation did worse than predicting no change. They are those of ideal, clean faces, and can be many times the measured ones, above all on diamond, SiC and nitrides. Our DFT code often warns that a k-mesh, which is shifted off Γ, lacks the crystal's symmetry. For 107 bulk crystals with that warning, the HSE06 gaps were within 0.1 eV of VASP's. Its effect on the slabs is untested.", "warnings": ["Nothing tests how far the two crystals would react in time, or whether this interface could be grown. Other faces, endings or oxygen contents can give very different values."], "caution": "Some of these results are doubtful; see the notes after them.", "substrate": {"formula": "YPtSb", "space_group": "F-43m", "lattice_lengths_A": [6.566, 6.566, 6.566], "face": "(110)", "cells_in_the_ending": 1, "outer_planes_before_relaxing": "YPtSb, YPtSb at 2.3 Å", "on_the_relaxed_bare_face": "each element's outermost atom lies at a depth of 0.0 Å for Sb, 0.1 Å for Y and 0.3 Å for Pt", "hse06_gap_eV": 0.64, "r2scan_rvv10_gap_without_spin_orbit_coupling_eV": 0.53, "spin_orbit_coupling_included": true, "bare_ionisation_energy_eV": 3.63, "bare_electron_affinity_eV": 2.99}, "film": {"formula": "Ca", "space_group": "Fm-3m", "lattice_lengths_A": [5.555, 5.555, 5.555], "face": "(110)", "cells_in_the_ending": 1, "outer_planes_before_relaxing": "Ca, Ca at 2.0 Å", "note": "The lattice lengths are the unstrained crystal's, and the bare levels the strained film's.", "bare_work_function_eV": 2.88}, "fit": "4 cells of Ca(110) on 3 of YPtSb(110), with [1-10] along [1-1-2], in 91.4 Å² and 114 atoms; the film is strained by +2.4% and +2.4% in the plane and −0.8% along its normal", "values": {"electron_barrier_eV": 0.64, "hole_barrier_eV": 0.0, "work_of_separation_J_per_m2": 1.63, "shortest_distance_across_A": 2.73, "interface_dipole_eV": -0.75}, "standard_errors": {}, "definitions": {"electron_barrier_eV": "The substrate's conduction edge less the Fermi level.", "hole_barrier_eV": "The Fermi level less the substrate's valence edge.", "work_of_separation_J_per_m2": "The energy to part the interface into two relaxed slabs, with the film still strained.", "shortest_distance_across_A": "The shortest distance between an atom of the substrate and one of the film.", "interface_dipole_eV": "How far joining raises the film's levels against the substrate's, from where a common vacuum level puts them."}, "search": ["the learned potential PET-MAD, with D3's dispersion, relaxed 32 placings, and has a work of separation of 1.73 J/m² for this one", "YPtSb ends, before relaxing and in one cell of its face, in YPtSb, YPtSb at 2.3 Å"], "other_endings": [], "bonding": "shortest distance across 2.73 Å (Ca–Pt, the film's atom first); contacts within 1.17 times their covalent radii and 0.7 Å of both atoms' shortest: Ca–Pt 10.9 per nm² at 2.73–3.45 Å, Ca–Sb 6.6 per nm² at 3.07–3.54 Å, Ca–Y 7.7 per nm² at 3.36–3.85 Å", "structure": {"cell_A": [[4.643, 6.566, 0.0], [-9.285, 6.566, 0.0], [0.0, 0.0, 46.08]], "symbols": "Y Pt Sb Y Pt Sb Y Pt Sb Y Pt Sb Y Pt Sb Y Pt Sb Y Pt Sb Y Pt Sb Y Pt Sb Y Pt Sb Y Pt Sb Y Pt Sb Y Pt Sb Y Pt Sb Y Pt Sb Y Pt Sb Y Pt Sb Y Pt Sb Y Pt Sb Y Pt Sb Y Pt Sb Y Pt Sb Y Pt Sb Y Pt Sb Y Pt Sb Y Pt Sb Y Pt Sb Y Pt Sb Y Pt Sb Y Pt Sb Ca Ca Ca Ca Ca Ca Ca Ca Ca Ca Ca Ca Ca Ca Ca Ca Ca Ca Ca Ca Ca Ca Ca Ca", "substrate_atoms": 90, "positions_from_the_learned_potential_A": [[-2.32, 9.84, 6.95], [-4.64, 11.52, 7.14], [-2.32, 6.56, 6.85], [-4.64, 6.59, 9.27], [-2.32, 8.24, 9.25], [-4.64, 9.83, 9.28], [-2.32, 9.85, 11.59], [-4.64, 11.49, 11.59], [-2.32, 6.57, 11.59], [-4.64, 13.13, 13.91], [-2.32, 8.21, 13.91], [-4.64, 9.85, 13.91], [-2.32, 9.85, 16.23], [-4.64, 11.49, 16.23], [-2.32, 6.57, 16.23], [-4.64, 6.57, 18.55], [-2.32, 8.21, 18.55], [-4.64, 9.85, 18.55], [-2.32, 9.85, 20.87], [-4.64, 11.49, 20.87], [-6.96, 6.57, 20.87], [-4.64, 6.57, 23.19], [-2.32, 8.21, 23.19], [-4.64, 9.85, 23.19], [-2.34, 9.86, 25.48], [-4.69, 11.46, 25.51], [-2.33, 6.53, 25.5], [-4.93, 6.91, 27.6], [-2.43, 8.15, 27.75], [-4.52, 10.1, 28.05], [-6.96, 9.84, 6.95], [0.0, 4.96, 7.14], [-6.96, 6.56, 6.85], [0.0, 0.02, 9.27], [-6.97, 8.24, 9.25], [-0.0, 3.27, 9.28], [2.32, 3.28, 11.59], [0.0, 4.92, 11.59], [-6.96, 6.57, 11.59], [-0.0, 6.57, 13.91], [-6.96, 8.21, 13.91], [0.0, 3.28, 13.91], [-6.96, 9.85, 16.23], [-0.0, 4.92, 16.23], [-6.96, 6.57, 16.23], [0.0, 0.0, 18.55], [-6.96, 8.21, 18.55], [0.0, 3.28, 18.55], [-6.96, 9.85, 20.87], [-0.0, 4.92, 20.87], [2.32, 6.57, 20.87], [0.0, 0.0, 23.19], [-6.96, 8.21, 23.19], [-0.0, 3.28, 23.19], [-6.95, 9.76, 25.65], [-0.02, 4.91, 25.49], [-6.97, 6.52, 25.35], [0.14, 0.4, 27.49], [-6.99, 8.28, 28.83], [0.12, 3.62, 27.93], [-2.32, 3.27, 6.95], [-4.64, 4.96, 7.14], [2.32, 6.56, 6.85], [0.0, 6.59, 9.27], [-2.32, 1.68, 9.25], [-0.0, 9.83, 9.28], [-2.32, 3.28, 11.59], [-4.64, 4.92, 11.59], [2.32, 6.57, 11.59], [-4.64, 6.57, 13.91], [2.32, 8.21, 13.91], [-0.0, 9.85, 13.91], [-2.32, 3.28, 16.23], [-4.64, 4.92, 16.23], [2.32, 6.57, 16.23], [-0.0, 6.57, 18.55], [-2.32, 1.64, 18.55], [-0.0, 9.85, 18.55], [-2.32, 3.28, 20.87], [-4.64, 4.92, 20.87], [-2.32, 6.57, 20.87], [-0.0, 6.57, 23.19], [2.32, 8.21, 23.19], [-4.64, 3.28, 23.19], [-2.31, 3.17, 25.65], [-4.59, 4.9, 25.52], [2.33, 6.53, 25.44], [0.15, 6.94, 27.61], [-2.17, 1.68, 28.61], [-4.9, 3.51, 27.99], [-2.5, 2.7, 39.23], [-1.34, 9.26, 37.39], [-2.5, 2.7, 35.46], [-1.54, 9.23, 33.71], [1.4, 8.75, 31.31], [-2.06, 8.32, 30.4], [-7.15, 5.98, 39.23], [3.3, 5.98, 37.39], [-7.15, 5.99, 35.46], [3.38, 5.84, 33.4], [-7.03, 5.42, 30.17], [2.49, 5.2, 29.56], [-0.18, 5.98, 39.23], [-3.66, 5.98, 37.39], [-0.18, 5.99, 35.46], [-3.83, 5.86, 33.24], [-0.34, 5.42, 31.94], [-2.45, 4.96, 29.02], [-4.82, 9.26, 39.23], [0.98, 2.7, 37.39], [-4.82, 9.27, 35.46], [1.0, 2.63, 33.85], [-5.5, 8.82, 31.24], [0.06, 1.85, 30.55]], "relaxed_positions_A": [[-2.32, 9.84, 6.95], [-4.64, 11.52, 7.14], [-2.32, 6.56, 6.85], [-4.64, 6.59, 9.27], [-2.32, 8.24, 9.25], [-4.64, 9.83, 9.28], [-2.32, 9.85, 11.59], [-4.64, 11.49, 11.59], [-2.32, 6.57, 11.59], [-4.64, 13.13, 13.91], [-2.32, 8.21, 13.91], [-4.64, 9.85, 13.91], [-2.32, 9.85, 16.23], [-4.64, 11.49, 16.23], [-2.32, 6.57, 16.23], [-4.64, 6.57, 18.55], [-2.32, 8.21, 18.55], [-4.64, 9.85, 18.55], [-2.32, 9.85, 20.87], [-4.64, 11.49, 20.87], [-6.96, 6.57, 20.87], [-4.64, 6.57, 23.19], [-2.32, 8.21, 23.19], [-4.64, 9.85, 23.19], [-2.35, 9.82, 25.51], [-4.7, 11.44, 25.48], [-2.34, 6.51, 25.49], [-4.99, 6.83, 27.69], [-2.5, 8.06, 27.72], [-4.5, 10.08, 28.07], [-6.96, 9.84, 6.95], [0.0, 4.96, 7.14], [-6.96, 6.56, 6.85], [0.0, 0.02, 9.27], [-6.97, 8.24, 9.25], [-0.0, 3.27, 9.28], [2.32, 3.28, 11.59], [0.0, 4.92, 11.59], [-6.96, 6.57, 11.59], [0.0, 6.57, 13.91], [-6.96, 8.21, 13.91], [0.0, 3.28, 13.91], [-6.96, 9.85, 16.23], [0.0, 4.92, 16.23], [-6.96, 6.57, 16.23], [0.0, 0.0, 18.55], [-6.96, 8.21, 18.55], [0.0, 3.28, 18.55], [-6.96, 9.85, 20.87], [0.0, 4.92, 20.87], [2.32, 6.57, 20.87], [0.0, 0.0, 23.19], [-6.96, 8.21, 23.19], [0.0, 3.28, 23.19], [-6.94, 9.72, 25.68], [-0.03, 4.91, 25.45], [-6.96, 6.5, 25.34], [0.18, 0.38, 27.54], [-6.99, 8.4, 28.8], [0.13, 3.61, 27.89], [-2.32, 3.27, 6.95], [-4.64, 4.96, 7.14], [2.32, 6.56, 6.85], [0.0, 6.59, 9.27], [-2.32, 1.68, 9.25], [-0.0, 9.83, 9.28], [-2.32, 3.28, 11.59], [-4.64, 4.92, 11.59], [2.32, 6.57, 11.59], [-4.64, 6.57, 13.91], [2.32, 8.21, 13.91], [0.0, 9.85, 13.91], [-2.32, 3.28, 16.23], [-4.64, 4.92, 16.23], [2.32, 6.57, 16.23], [0.0, 6.57, 18.55], [-2.32, 1.64, 18.55], [0.0, 9.85, 18.55], [-2.32, 3.28, 20.87], [-4.64, 4.92, 20.87], [-2.32, 6.57, 20.87], [0.0, 6.57, 23.19], [2.32, 8.21, 23.19], [-4.64, 3.28, 23.19], [-2.32, 3.15, 25.68], [-4.58, 4.87, 25.49], [2.32, 6.52, 25.45], [0.13, 6.92, 27.68], [-2.14, 1.7, 28.5], [-4.95, 3.51, 28.01], [-2.48, 2.62, 39.29], [-1.32, 9.19, 37.45], [-2.48, 2.63, 35.52], [-1.5, 9.16, 33.77], [1.34, 8.69, 31.19], [-2.11, 8.27, 30.42], [-7.13, 5.9, 39.29], [3.32, 5.91, 37.45], [-7.13, 5.91, 35.52], [3.41, 5.81, 33.42], [-7.08, 5.44, 30.45], [2.46, 5.19, 29.57], [-0.16, 5.9, 39.29], [-3.65, 5.91, 37.45], [-0.16, 5.91, 35.52], [-3.83, 5.81, 33.3], [-0.31, 5.39, 31.99], [-2.45, 4.92, 29.08], [-4.8, 9.19, 39.29], [1.0, 2.62, 37.45], [-4.8, 9.19, 35.52], [1.04, 2.55, 33.88], [-5.51, 8.84, 31.23], [0.02, 1.9, 30.53]], "largest_force_eV_per_A": 0.022}, "notes_on_the_results": {"warnings": ["The joined cell has rearranged, moving an atom of Ca in Ca by 1.7 Å, and another search could end elsewhere.", "In the joined cell, through much of the slab of Ca, some distances between neighbours have changed by about 0.6 Å beyond any strain, so it may no longer have the structure that is named."]}, "run_times": ["structure search with the learned potential PET-MAD and D3 (114 atoms): 238 s on 16 vCPUs (AMD EPYC).", "r²SCAN+rVV10 potentials and edges of a bulk crystal in our DFT code (3 atoms): 6 s on 16 vCPUs (AMD EPYC).", "HSE06 band edges of a bulk crystal in our DFT code (3 atoms): 9 s on 16 vCPUs (AMD EPYC).", "r²SCAN+rVV10 relaxation of a slab in our DFT code, 3 runs (24 to 114 atoms): 13 to 559 s each on 16 vCPUs (AMD EPYC, Intel Xeon).", "r²SCAN+rVV10 single point of a slab in our DFT code, 2 runs (90 to 114 atoms): 212 to 368 s each on 16 vCPUs (AMD EPYC).", "r²SCAN+rVV10 single point of a slab in our DFT code (24 atoms): 81 s on 16 vCPUs (AMD EPYC)."]}